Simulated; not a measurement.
{"formula": "SrGaPO", "space_group": "P6_3mc", "property": "lattice thermal conductivity", "of": {"temperature_K": 300}, "method": {"name": "the phonons' Boltzmann equation with three-phonon, four-phonon and isotope scattering, and wave-like tunnelling between branches, on forces from r²SCAN", "program": "The DFT code, phono3py 4.13 and FourPhonon 1.3, with our own scripts for the force constants", "known_error": "In our test of r²SCAN near 300 K on 44 crystals that are bonded in three dimensions, it lay typically 13% above single crystals' measured values and 50% above polycrystals', and one in ten was off by a factor of 2."}, "notes": ["The conductivity is a mean over directions, for the perfect lattice as it is at 0 K, whether or not that survives to this temperature.", "The force constants were fitted to the forces in 108 randomly displaced supercells, with Born charges found by perturbation theory with r²SCAN.", "The strongest bonds set the cubic forces' share, which says little of a loosely held atom.", "The carriers' medians are weighted by the heat that each mode carries, and that of the free path needn't be the product of the other two. These medians follow whichever modes still carry the heat, so more scattering can raise them.", "Branches are counted from the lowest at each wavevector.", "The phonons' mesh has 1,445 wavevectors, and a listed mode's share of the heat is that of all its equivalent wavevectors together. The modes nearest Γ also stand for the longer waves that the mesh misses, so their shares, and those of the lowest frequencies, depend on the mesh.", "Tunnelling between branches is in the conductivity, and is left out of the shares of the heat and of the medians.", "The grains' walls are taken to scatter every phonon. The values by axis within one grain include tunnelling.", "The crystal is taken as perfectly ordered, and any mixing of its elements on one kind of site, as in a solid solution, would usually lower the conductivity, and greatly if their masses differ widely.", "Wavevectors q are in the reciprocal axes of the conventional cell.", "The remaining notes are on the crystal's structure and ground state.", "The gap in r²SCAN is typically 20 to 30% too narrow, by our tests."], "structure": {"cell": {"a": 3.932, "c": 11.705}, "sites": [["Sr", "2b", "1/3", "2/3", 0], ["Ga", "2a", 0, 0, 0.2289], ["P", "2b", "1/3", "2/3", 0.2979], ["O", "2a", 0, 0, 0.0703]], "relaxed_in": "r²SCAN", "starting_structure": "a guess, made by putting other elements into another crystal's structure, and relaxing or resizing it with learned potentials"}, "values": {"conductivity_W_per_m_K": 11, "conductivity_by_axis_W_per_m_K": {"a": 12, "b": 12, "c": 7.4}, "isotopically_pure_conductivity_W_per_m_K": 11, "conductivity_in_100_nm_grains_W_per_m_K": 6.5, "conductivity_by_axis_within_one_100_nm_grain_W_per_m_K": {"a": 7.9, "b": 7.9, "c": 3.6}, "frequency_below_which_heat_is_carried_in_100_nm_grains_cm-1": {"50%": 96, "90%": 172}, "percent_of_heat_by_the_lowest_three_branches_in_100_nm_grains": 40, "lattice_thermal_diffusivity_mm2_per_s": 5.8, "isochoric_heat_capacity_MJ_per_m3_K": 1.84, "heat_carriers": {"median_free_path_nm": 37, "median_speed_km_per_s": 2.7, "median_lifetime_ps": 15, "percent_of_heat_capacity_that_carries_half_the_heat": 2.3}, "frequency_below_which_heat_is_carried_cm-1": {"50%": 70, "90%": 150}, "percent_of_heat_by_frequency_cm-1": {"0 to 20": 8, "20 to 40": 21, "40 to 60": 13, "60 to 80": 14, "80 to 100": 12, "100 to 120": 12, "120 to 140": 8, "140 to 160": 5, "160 to 180": 3, "180 to 200": 1, "over 200": 4}, "percent_of_heat_by_branch": {"1": 17, "2": 17, "3": 23, "4": 9, "5": 9, "6": 4, "7 to 24": 22}, "modes_that_carry_the_most_heat": [{"branch": 2, "at": "q = (1/17, 0, 0)", "equivalent_wavevectors": 6, "frequency_cm-1": 18, "speed_km_per_s": 3.1, "lifetime_ps": 310, "percent_of_heat": 5.2}, {"branch": 1, "at": "q = (1/17, 0, 1/5)", "equivalent_wavevectors": 12, "frequency_cm-1": 24, "speed_km_per_s": 3.0, "lifetime_ps": 180, "percent_of_heat": 5.2}, {"branch": 3, "at": "q = (1/17, 0, 0)", "equivalent_wavevectors": 6, "frequency_cm-1": 33, "speed_km_per_s": 5.6, "lifetime_ps": 89, "percent_of_heat": 5.1}, {"branch": 3, "at": "q = (0, 0, 1/5)", "equivalent_wavevectors": 2, "frequency_cm-1": 28, "speed_km_per_s": 4.9, "lifetime_ps": 180, "percent_of_heat": 2.9}, {"branch": 3, "at": "q = (1/17, 0, 1/5)", "equivalent_wavevectors": 12, "frequency_cm-1": 43, "speed_km_per_s": 5.3, "lifetime_ps": 24, "percent_of_heat": 2.2}, {"branch": 2, "at": "q = (1/17, 0, 1/5)", "equivalent_wavevectors": 12, "frequency_cm-1": 25, "speed_km_per_s": 3.0, "lifetime_ps": 73, "percent_of_heat": 2.1}, {"branch": 3, "at": "q = (1/17, 1/17, 0)", "equivalent_wavevectors": 6, "frequency_cm-1": 56, "speed_km_per_s": 5.2, "lifetime_ps": 39, "percent_of_heat": 1.5}, {"branch": 1, "at": "q = (1/17, 0, 0)", "equivalent_wavevectors": 6, "frequency_cm-1": 17, "speed_km_per_s": 3.1, "lifetime_ps": 82, "percent_of_heat": 1.4}], "heat_capacity_weighted_anharmonic_linewidth_percent_of_frequency": 0.98, "cubic_forces_at_classical_thermal_displacements_percent_of_harmonic": 19, "four_phonon_percent_of_heat_carrying_phonons_scattering": 9, "tunnelling_percent_of_conductivity": 1}, "ground_state": {"method": "r²SCAN", "program": "dft", "energy_above_hull_meV_per_atom": 0, "magnetic_order": "none"}, "notes_on_the_results": {"notes": ["The conductivity would be 12% higher without four-phonon scattering, and 4% lower in the relaxation-time approximation.", "Our own correction for the longest sound waves, which phono3py's mesh samples poorly, gives 10% of the conductivity.", "By the fitted force constants, the lowest optical mode at Γ is 65 cm⁻¹, moving the atoms mostly perpendicular to c, with 48% of its kinetic energy on Sr, 33% on Ga and 11% on P; and the lowest mode of the waves that double the cell, at A, is 41 cm⁻¹, moving the atoms mostly perpendicular to c, with 44% of its kinetic energy on Sr, 34% on Ga and 14% on P. A mode can be low because its atoms are heavy, so these shares needn't show which atom is held most loosely.", "A separate calculation of its harmonic spectrum, by frozen waves, found no imaginary mode at its own wavevectors."]}, "run_times": {"this_property": ["Drawing of randomly displaced supercells: 1 s on 4 vCPUs (Intel Xeon).", "r²SCAN single point, 110 runs: from 7 s (24 atoms, 4 k-points) to 17 s (32 atoms, 8 k-points) on 4 vCPUs (AMD EPYC), summing to 23 min.", "r²SCAN single point, 2 runs (40 atoms, 10 k-points): 7 to 11 s each on 16 vCPUs (AMD EPYC).", "r²SCAN DFPT permittivity and Born charges with their ground state (8 atoms, 147 k-points, 980-point k-mesh for the density and further k-points of its own for the field's response): 45 s on 16 vCPUs (AMD EPYC).", "phono3py and FourPhonon, phonon Boltzmann transport with three-phonon scattering and randomly sampled four-phonon processes, after a fit of force constants to given forces (8 atoms, 1,445 three-phonon q-points): 2.6 min on 16 vCPUs (Intel Xeon).", "Together these used 2.5 vCPU-hours."]}}